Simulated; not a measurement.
{"formula": "FrPdPo", "space_group": "C2/m", "property": "Bader charges", "method": {"name": "r²SCAN+rVV10, with Bader's analysis of the density", "program": "our DFT code", "known_error": "In our tests on over 100 crystals, our DFT code's and VASP's mean charges of an element differed by 0.01 e in the median, and by about 0.3 e at most, in perchlorates, where our DFT code's match a calculation with all the electrons."}, "notes": ["A Bader charge is not an oxidation state: in a salt it's usually smaller, and in an alloy it also counts how the atoms share the space.", "Our own script averages the atoms' charges, and gives any maximum of the density on a bond between two like atoms of a non-metal or metalloid to those atoms.", "Electrons between the atoms, as in an electride, count as an atom's unless the density has a maximum there.", "The values leave out spin–orbit coupling.", "The remaining notes are on the crystal's structure and ground state.", "Nearly all the compounds of Fr and Po from which the hull is built are copies of like elements' compounds, so a missing competing phase is likelier than usual."], "structure": {"cell": {"a": 14.652, "b": 4.7, "c": 6.945, "beta": 110.22}, "sites": [["Fr", "4i", 0.1132, 0, 0.2888], ["Pd", "4i", 0.2102, 0, 0.8969], ["Po", "4i", 0.3822, 0, 0.2312]], "relaxed_in": "r²SCAN+rVV10", "starting_structure": "a guess, made by putting other elements into another crystal's structure, with its cell estimated from like compounds, by learned potentials and a fit to DFT's volumes"}, "values": {"mean_charges_e": {"Fr": 0.73, "Pd": -0.34, "Po": -0.4}, "mean_basin_volumes_Å3": {"Fr": 43.7, "Pd": 24.6, "Po": 43.9}}, "ground_state": {"method": "r²SCAN+rVV10", "program": "our DFT code", "energy_above_hull_meV_per_atom": 33, "magnetic_order": "none"}, "notes_on_the_results": {"notes": ["The remaining notes are on the crystal's structure and ground state.", "The crystal's relaxation began in space group P-1 with 6 atoms in the primitive cell, and ended within 0.03 Å of the higher symmetry of space group C2/m."]}, "run_times": {"this_property": ["Our DFT code, r²SCAN+rVV10 single point with Bader charges (6 atoms, 432 k-points): 61 s on 16 vCPUs (Intel Xeon)."]}}